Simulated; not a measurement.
{"formula": "Mn2Co5Ga3", "space_group": "R-3m", "property": "magnetocrystalline anisotropy and orbital moments", "method": {"name": "r²SCAN with spin–orbit coupling, in the projected form, by second variation, summed by tetrahedra", "program": "dft", "known_error": "On 20 ferromagnetic metals in our tests, given their measured structures and orders, it had the measured easy direction for 16 and the anisotropy constant within a factor of two for 10, but another order can reverse its sign. r²SCAN has no unique form for spins that can tilt. On 60 random magnets with small cells, in the DFT code but with smearing, older PAW data and coarser k-meshes, the spin–orbit part in its multicollinear form, which we trust less, differed from the projected form's by a median of 21%, and had the other sign for 6. In the projected form, second variation came within 10% of self-consistent runs for 56 of the 58 of those that had both."}, "notes": ["The anisotropy is for 0 K, and includes the dipolar energy. We haven't tested the orbital moments against measurements.", "The remaining notes are on the crystal's structure and ground state.", "r²SCAN can give a metal moments that are too large, or that the real one lacks, and can choose the wrong order."], "caution": "The crystal's structure or ground state is in some doubt; see the notes after the results.", "structure": {"cell": {"a": 4.031, "c": 49.506}, "sites": [["Mn", "6c", 0, 0, 0.0996], ["Mn", "6c", 0, 0, 0.2989], ["Co", "6c", 0, 0, 0.0497], ["Co", "6c", 0, 0, 0.1505], ["Co", "6c", 0, 0, 0.25], ["Co", "6c", 0, 0, 0.3492], ["Co", "6c", 0, 0, 0.4509], ["Ga", "3a", 0, 0, 0], ["Ga", "3b", 0, 0, 0.5], ["Ga", "6c", 0, 0, 0.2015], ["Ga", "6c", 0, 0, 0.4002]], "relaxed_in": "r²SCAN", "starting_structure": "a guess, made by putting other elements into another crystal's structure, and relaxing or resizing it with learned potentials"}, "values": {"anisotropy_constant_MJ_per_m3": -0.2, "anisotropy_energy_meV_per_magnetic_atom": -0.021, "easy_plane_at_right_angles_to": "c", "direction_is_clear_of_the_k_point_error": true, "orbital_moments_μB": {"spins along c": {"Mn1": 0.016, "Mn2": 0.015, "Co1": 0.024, "Co2": 0.031, "Co3": 0.025, "Co4": 0.039, "Co5": 0.021}, "spins along a": {"Mn1": 0.018, "Mn2": 0.016, "Co1": 0.029, "Co2": 0.02, "Co3": 0.025, "Co4": 0.043, "Co5": 0.02}}}, "ground_state": {"method": "r²SCAN", "program": "dft", "energy_above_hull_meV_per_atom": 0, "magnetic_order": "antiferromagnetic", "kind_of_order_is_decided_in_this_method": false}, "notes_on_the_results": {"notes": ["In the calculated order, spins are parallel out to 2.47 Å, and opposed in all of the Co4–Mn2 pairs at 2.49 Å and in none of the Co5–Mn1 pairs at 2.49 Å. An element's sites are numbered as they come in the structure. The real crystal's pattern can be another.", "Spin–orbit coupling is added to the collinear state by second variation. In r²SCAN the spin moments within atomic spheres are Mn1 ±3.16, Mn2 ±3.11, Co1 ±1.10, Co2 ±0.63, Co3 ±1.04, Co4 ±1.12, Co5 ±0.93, Ga3 ±0.04, Ga4 ±0.08 μB. The magnetic atoms are taken to be those of Mn1, Mn2, Co1, Co2, Co3, Co4 and Co5.", "The spins lie in the plane at right angles to c. Along c they cost 0.0208 meV per magnetic atom more, so K = −0.201 MJ/m³, to within about 0.011 from the k-points and how they are summed.", "In meV per magnetic atom, the energy along a less that along c is made of +0.030 from spin–orbit coupling in second variation with smearing, +0.002 from removing the smearing and −0.053 from the dipolar fields between the atoms (without a sample's shape). Half the change in each element's spin–orbit energy is Mn +0.007, Co +0.022, Ga +0.000. That splits what two elements cause together equally between them, and would add up to the first part if second order were exact.", "Orbital moments are means over a site's atoms, projected on orthogonalised (Löwdin) atomic orbitals, in second variation, and positive where parallel to the atom's spin.", "The dipolar part is summed over the spin density of the run without spin–orbit coupling. It leaves out each atom's field on itself, taking an atom to be all the points that lie nearest to it.", "In its projected form, r²SCAN sees the spin density only along the direction that is being tested, so a tilt of the spins away from that direction has no exchange field.", "The finest k-mesh has 1,568 points. The directions' energies are summed on it by tetrahedra, which have no smearing but converge more slowly with the k-mesh. The density, the spin and orbital moments and the elements' shares have a Gaussian smearing of 0.1 eV. The PAW data and the cutoff, of 561 eV, are the defaults of the DFT code.", "The remaining notes are on the crystal's structure and ground state.", "The magnetic order is undecided, since the lowest states are too close to rank with confidence."]}, "run_times": {"this_property": ["r²SCAN single point (20 atoms, 196 k-points, spin-polarised): 64 s on 8 vCPUs (Intel Xeon).", "NumPy and SciPy, dipolar sum over the spin density: 12 s on 8 vCPUs (Intel Xeon).", "r²SCAN single point with force-theorem magnetic anisotropy, continued from the converged state, 2 runs (20 atoms, 196 k-points, spin-polarised): 2.2 min and 13 min (1,568-point k-mesh for the non-self-consistent bands) on 8 vCPUs (Intel Xeon).", "Together these used 2.2 vCPU-hours."]}}